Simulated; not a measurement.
{"series": "Adsorption of Cl on monoclinic ZrO₂(001)", "what_changes": "how the surface is ended", "about": "These values are gathered from the members' own records, and the series may have further members that aren't given here. A pair of members is compared in the methods that have both. The methods disagree on it if two put it in opposite orders, each by more than any stated margin, and it's otherwise too close to tell if one is within that margin. Signs are counted likewise. A percentage is null where the mean size is within the margin. Agreement between methods doesn't show that they're right.", "quantities": [{"quantity": "adsorption energy, in eV", "methods_and_checks": ["Plane-wave PAW DFT, with one adsorbate in a periodic slab's cell. A learned potential proposed the poses, r²SCAN+rVV10 relaxed the best, and the other functionals took its lowest structure, which they relaxed again on metals and left as it was elsewhere, so another form may be lower in them. Each value is for the lowest structure found in which the adsorbate stays whole, counted from the clean slab and the free adsorbate, and is negative for binding. A member that reacted in every start, or in effect in its lowest structure, is missing. Reactions weren't searched for and no barrier was calculated, so a member with no remark on a lower product may be only metastable too. Members can also differ in their cell, as each one's coverage shows, and unlike surfaces in their slab's thickness and in how fully they're ended."], "members": [{"member": "bare monoclinic ZrO₂(001)", "note": "0.9 per nm²; Cl bonded to the surface's Zr at 2.53 Å, with 1 Zr–O bond of the slab opened; counted from a metastable form of the clean slab; its class is unchecked against measurements", "r²SCAN+rVV10": -2.29, "rev-vdW-DF2": -1.99, "RPBE-D3": -1.71, "HSE06-D3": -2.27, "ωB97M-V": -2.07}, {"member": "fluorinated monoclinic ZrO₂(001), with 7.5 bridging F per nm²", "note": "0.9 per nm²; Cl bonded to the surface's Zr at 2.58 Å; its class is unchecked against measurements", "r²SCAN+rVV10": -1.1, "rev-vdW-DF2": -1.09, "RPBE-D3": -0.86, "HSE06-D3": -0.94, "ωB97M-V": -0.75}, {"member": "hydroxylated monoclinic ZrO₂(001), with 7.5 bridging OH per nm²", "note": "0.9 per nm²; Cl bonded to the surface's Zr at 2.63 Å, hydrogen-bonded; its class is unchecked against measurements", "r²SCAN+rVV10": -1.34, "rev-vdW-DF2": -1.31, "RPBE-D3": -1.06, "HSE06-D3": -1.18, "ωB97M-V": -0.95}], "agreement": {"margin": 0.05, "all methods": {"on_each_member's_sign": {"agree": 3, "disagree": 0}, "on_each_pair's_order": {"agree": 3, "disagree": 0}}, "rev-vdW-DF2 against r²SCAN+rVV10": {"on_each_member's_sign": {"agree": 3, "disagree": 0}, "on_each_pair's_order": {"agree": 3, "disagree": 0}, "mean_difference": 0.113, "mean_absolute_difference_as_percent_of_the_mean_size": 7.2, "mean_absolute_difference_in_changes_between_members_as_percent_of_their_mean_size": 24.4}, "RPBE-D3 against r²SCAN+rVV10": {"on_each_member's_sign": {"agree": 3, "disagree": 0}, "on_each_pair's_order": {"agree": 3, "disagree": 0}, "mean_difference": 0.367, "mean_absolute_difference_as_percent_of_the_mean_size": 23.3, "mean_absolute_difference_in_changes_between_members_as_percent_of_their_mean_size": 28.6}, "HSE06-D3 against r²SCAN+rVV10": {"on_each_member's_sign": {"agree": 3, "disagree": 0}, "on_each_pair's_order": {"agree": 3, "disagree": 0}, "mean_difference": 0.113, "mean_absolute_difference_as_percent_of_the_mean_size": 7.2, "mean_absolute_difference_in_changes_between_members_as_percent_of_their_mean_size": 11.8}, "ωB97M-V against r²SCAN+rVV10": {"on_each_member's_sign": {"agree": 3, "disagree": 0}, "on_each_pair's_order": {"agree": 3, "disagree": 0}, "mean_difference": 0.32, "mean_absolute_difference_as_percent_of_the_mean_size": 20.3, "mean_absolute_difference_in_changes_between_members_as_percent_of_their_mean_size": 14.3}}}]}